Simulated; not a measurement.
{"formula": "FePd6Pt2", "space_group": "P4_2/mnm", "property": "magnetic ground state among collinear orders", "method": {"name": "r²SCAN", "program": "dft", "known_error": "On metals of V to Ni other than oxides and halides in our tests, it told rightly whether a magnet has a net moment or is an antiferromagnet in 82 of 96, made strong magnets' net moments 14% too large on average, and gave moments to 13 of 22 that have no magnetic order. Its competing phases and elements may have used any of our builds. Put on one zero, their energies agreed within 0.13 meV per atom in nine of ten, but about one magnetic run in fifty ended in another state."}, "notes": ["The moments are spins alone, and a site's is that within a sphere whose radius is about 0.4 of its atom's shortest bond.", "A label such as Pd1 counts that element's sites, in the structure's order.", "The values with spin–orbit coupling rest on a further run, with no atom moved and the spins started along c. All the others leave it out.", "Moments that are too large can reverse the polarisation's sign, as they do in iron.", "In our tests r²SCAN made most magnetic metals' net moments too large, a few by over half. A weak moment can be several times too large, and even a large one may not be real."], "caution": "Some of these results are doubtful; see the notes after them.", "values": {"magnetic_order": "ferromagnetic", "kind_of_order_is_decided_in_this_method": true, "net_moment_μB_per_formula_unit": 6.4, "magnetisation_T": 0.56, "site_moments_μB": {"Fe": 3.57, "Pd1": 0.35, "Pd2": 0.37, "Pt": 0.45}, "spin_polarisation_at_fermi_level_percent": -39, "with_spin_orbit": {"sizes_of_spin_moments_μB": {"Fe": 3.57, "Pd": 0.33, "Pt": 0.42}, "net_spin_moment_μB_per_formula_unit": 6.18}, "without_it_on_the_same_k_points": {"sizes_of_spin_moments_μB": {"Fe": 3.58, "Pd": 0.36, "Pt": 0.45}, "net_spin_moment_μB_per_formula_unit": 6.37}, "list_of_orders": [{"order": "parallel spins", "energy_meV_per_magnetic_atom": 0}, {"order": "spins opposed in none of the Fe–Fe pairs at 3.88 Å and 1/4 at 6.17 Å", "energy_meV_per_magnetic_atom": 60}, {"order": "spins opposed in none of the Fe–Fe pairs at 3.88 Å and half at 6.17 Å", "energy_meV_per_magnetic_atom": 102}, {"order": "spins opposed in none of the Fe–Fe pairs at 3.88 Å and all at 6.17 Å", "energy_meV_per_magnetic_atom": 123}, {"order": "spins opposed in all of the Fe–Fe pairs at 3.88 Å and half at 6.17 Å", "energy_meV_per_magnetic_atom": 196}]}, "structure": {"cell": {"a": 8.276, "c": 3.88}, "sites": [["Fe", "2a", 0, 0, 0], ["Pd", "4f", 0.3341, 0.3341, 0], ["Pd", "8i", 0.0018, 0.6705, 0], ["Pt", "4g", 0.34, 0.66, 0]], "relaxed_in": "r²SCAN", "starting_structure": "a guess, made by putting other elements into another crystal's structure, and relaxing or resizing it with learned potentials"}, "ground_state": {"method": "r²SCAN", "program": "dft", "energy_above_hull_meV_per_atom": 0}, "notes_on_the_results": {"notes": ["By their coarse meshes of k-points, the list's energies can be several meV off.", "The polarisation is averaged over about 0.1 eV, and is negative since it favours the minority spin.", "This is the lowest state found from seven collinear starts. The list's distances and energies, per Fe, are from rougher runs with fewer k-points, on the structure relaxed from parallel spins. With the two compared states relaxed and with the full k-points, the best other state of short period (spins opposed in none of the pairs at 3.88 Å and half at 6.17 Å) lies 115 meV per Fe higher. An order that turns over less often, as with two layers up and two down, or unevenly, as with one spin in four, lies closer to parallel spins, at +60 meV per Fe in the rougher runs, but isn't counted as the best other state. The list leaves out the state without moments, which lies at +2570."]}}